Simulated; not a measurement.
{"material": "amorphous Si₈₂Al₁₈ oxide", "family": "silicate, aluminate and oxynitride glasses", "design": {"Al": 18, "Mg": 0, "Sr": 0, "La": 0, "Y": 0, "Sc": 0, "Ta": 0, "Ti": 0, "nitrogen": 0}, "nominal_atomic_percent": {"Si": 28.18, "Al": 6.19, "O": 65.64}, "method": "One small cell of this glass, which a learned potential quenched from the melt. r²SCAN in the DFT code relaxed the atoms without spin, in a cell whose volume the potential had set, and HSE06 was run on the result. A gap lies between a cell's highest filled and lowest empty levels at Γ, so tail and defect states count. The formation energy is from the elements' crystals and O₂ and N₂ molecules, with no correction. The quench is many orders of magnitude faster than any real melt's, and the glass has no hydrogen or pores, so a deposited film may be denser or lighter. This composition may crystallise or unmix when it is really melted.", "check_against_measurements": "None of these values has been checked against measurements.", "atoms_in_the_cell": {"Al": 6, "O": 53, "Si": 22}, "shows_crystalline_order": false, "formation_energy_ev_per_atom": -2.914, "r2scan_gap_ev": 4.678, "hse06_gap_ev": 5.784, "relaxation": {"converged": true, "steps": 5, "energy_change_ev": -0.096, "largest_force_left_ev_per_angstrom": 0.032}, "structure_from_the_learned_potential": {"cubic_cell_side_angstrom": 10.605, "positions_angstrom": {"Al": [[0.308, 1.507, 6.966], [1.314, 8.474, 0.158], [3.066, 1.956, 7.273], [3.611, 6.254, 0.738], [9.314, 2.739, 2.824], [4.985, 8.225, 7.525]], "O": [[6.01, 4.599, 5.129], [3.272, 8.741, 7.407], [4.666, 0.546, 9.699], [9.382, 7.21, 7.611], [9.145, 6.653, 4.898], [10.092, 8.204, 10.131], [7.451, 0.904, 9.676], [6.34, 9.411, 0.203], [5.167, 4.731, 7.63], [10.278, 1.404, 3.167], [7.734, 5.43, 6.821], [8.143, 3.341, 3.903], [3.275, 3.092, 8.679], [1.066, 9.116, 1.707], [6.171, 10.584, 5.148], [7.67, 7.208, 10.534], [0.642, 5.086, 2.527], [4.179, 1.409, 2.983], [3.58, 10.19, 1.233], [5.156, 7.051, 0.91], [9.729, 1.546, 8.23], [1.425, 3.986, 0.165], [0.655, 8.907, 7.914], [1.904, 0.574, 7.478], [10.088, 0.787, 5.67], [1.6, 7.335, 3.685], [2.266, 7.11, 0.086], [8.314, 10.479, 3.733], [1.531, 2.893, 6.575], [5.482, 7.561, 9.039], [3.648, 4.994, 9.947], [4.033, 3.134, 0.934], [5.829, 3.52, 2.743], [10.495, 5.074, 6.527], [7.358, 5.704, 3.16], [4.589, 1.448, 6.699], [2.37, 1.623, 10.445], [5.579, 9.785, 2.912], [2.886, 9.669, 3.626], [0.235, 9.53, 4.099], [7.253, 8.204, 4.021], [7.302, 1.184, 7.149], [6.039, 1.401, 1.126], [3.175, 5.639, 2.349], [5.756, 9.756, 7.524], [9.064, 7.429, 2.184], [5.509, 6.984, 6.387], [2.238, 9.775, 9.686], [1.944, 4.956, 4.774], [9.676, 3.442, 1.332], [9.987, 5.785, 0.29], [2.492, 5.181, 7.369], [8.769, 9.718, 8.302]], "Si": [[2.842, 3.233, 10.435], [9.128, 7.121, 0.572], [6.827, 4.282, 3.759], [6.111, 7.806, 10.479], [3.249, 0.293, 10.456], [6.146, 0.371, 10.459], [1.425, 4.577, 6.26], [1.913, 5.771, 3.32], [5.026, 2.381, 1.961], [9.183, 6.084, 6.439], [9.869, 0.227, 4.188], [5.905, 0.473, 6.66], [6.85, 9.769, 3.954], [0.179, 4.565, 1.046], [6.11, 5.506, 6.493], [9.79, 8.505, 8.447], [8.337, 0.714, 8.316], [3.723, 4.712, 8.34], [1.46, 8.9, 3.243], [2.092, 9.591, 7.995], [8.234, 7.007, 3.566], [4.078, 10.39, 2.779]]}}, "structure_relaxed_by_dft": {"cubic_cell_side_angstrom": 10.605, "positions_angstrom": {"Al": [[0.288, 1.488, 6.971], [1.328, 8.471, 0.163], [3.071, 1.95, 7.272], [3.627, 6.268, 0.764], [9.292, 2.726, 2.785], [5.006, 8.235, 7.54]], "O": [[6.025, 4.615, 5.13], [3.28, 8.759, 7.416], [4.661, 0.568, 9.71], [9.406, 7.236, 7.574], [9.163, 6.629, 4.874], [10.103, 8.192, 10.131], [7.44, 0.919, 9.667], [6.32, 9.41, 0.187], [5.186, 4.756, 7.636], [10.257, 1.395, 3.154], [7.752, 5.448, 6.813], [8.135, 3.332, 3.874], [3.292, 3.089, 8.668], [1.053, 9.136, 1.692], [6.115, 10.518, 5.168], [7.669, 7.212, 10.513], [0.619, 5.086, 2.526], [4.203, 1.4, 3.009], [3.597, 10.207, 1.234], [5.175, 7.048, 0.95], [9.726, 1.527, 8.246], [1.446, 3.997, 0.195], [0.649, 8.957, 7.936], [1.904, 0.584, 7.477], [10.076, 0.776, 5.672], [1.587, 7.341, 3.639], [2.304, 7.133, 0.084], [8.277, 10.498, 3.758], [1.528, 2.895, 6.576], [5.428, 7.532, 9.061], [3.653, 4.971, 9.959], [4.03, 3.083, 0.931], [5.814, 3.534, 2.745], [10.51, 5.079, 6.539], [7.363, 5.702, 3.141], [4.592, 1.445, 6.702], [2.342, 1.637, 10.416], [5.575, 9.754, 2.908], [2.873, 9.678, 3.61], [0.208, 9.524, 4.086], [7.27, 8.191, 4.045], [7.317, 1.168, 7.118], [6.052, 1.377, 1.154], [3.164, 5.623, 2.35], [5.774, 9.772, 7.582], [9.063, 7.424, 2.173], [5.543, 7.009, 6.387], [2.255, 9.775, 9.698], [1.926, 4.972, 4.772], [9.67, 3.429, 1.298], [9.992, 5.785, 0.29], [2.539, 5.179, 7.355], [8.733, 9.705, 8.314]], "Si": [[2.853, 3.248, 10.428], [9.12, 7.111, 0.565], [6.83, 4.288, 3.755], [6.098, 7.801, 10.485], [3.246, 0.316, 10.465], [6.145, 0.372, 10.462], [1.443, 4.594, 6.267], [1.892, 5.775, 3.304], [5.035, 2.366, 1.977], [9.194, 6.091, 6.423], [9.843, 0.222, 4.179], [5.905, 0.458, 6.672], [6.833, 9.749, 3.963], [0.17, 4.56, 1.047], [6.128, 5.525, 6.485], [9.785, 8.519, 8.451], [8.324, 0.713, 8.313], [3.752, 4.701, 8.35], [1.444, 8.911, 3.233], [2.11, 9.605, 8.011], [8.237, 6.999, 3.556], [4.082, 10.385, 2.783]]}}, "run_times": ["a learned potential's quench at 7 K/ps in LAMMPS, 4 melts to a run, 4 runs (399 to 401 atoms): 4,444 to 4,492 s each on 4 vCPUs (AMD EPYC).", "a learned potential's quench of 6 small cells in LAMMPS (79 atoms): 210 s on 4 vCPUs (AMD EPYC).", "r²SCAN relaxation, 6 runs (79 to 81 atoms): 14 to 85 s each on 16 vCPUs (AMD EPYC, Intel Xeon).", "r²SCAN single point, 6 runs (79 to 81 atoms): 8 to 16 s each on 16 vCPUs (AMD EPYC).", "HSE06 single point, 6 runs (79 to 81 atoms): 15 to 22 s each on 16 vCPUs (AMD EPYC, Intel Xeon)."]}